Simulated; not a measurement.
{"material": "perovskite SrSnO₃, stress-free", "wanted": "its energy against competing phases", "series": ["perovskite SrMO₃, stress-free: M changes", "perovskite ASnO₃, stress-free: A changes"], "method": "Plane-wave PAW DFT in VASP 6.6.1 (a patched build, r10), at 0 K and without spin, in a neutral periodic cell, Sr₄Sn₄O₁₂. It has a cutoff of 600 eV, mostly the GW potentials, a correction for Pulay stress, and 16 k-points, moved a quarter of a step off Γ. The learned potential PET-MAD searched for distortions from 34 shaken starts, and PBEsol relaxed its lowest minimum. Each functional relaxed the atoms and the lattice itself, and went on downhill wherever a vibration at Γ was unstable, alone or with a strain, whose stiffness was taken from the learned potential. So only distortions with this cell's period were tried. Each other phase has its own search and relaxations, in a cell and on a k-mesh of its own. The ilmenite-type, 4H hexagonal and defect-pyrochlore cells had no test of their vibrations in DFT. HSE06's energies are for the r²SCAN+rVV10 structures, as PBEsol's on a fine k-mesh plus the hybrid's change from it on a coarse one.", "definitions": "A formula unit is that of the undoped host, SrSnO₃, with its share of any added or missing atoms. Energies have no zero-point or thermal part, and no surfaces. A cell's framework is the bonds of the cations on Sn's sites, up to 1.3 times each one's mean length. The cell counts as its phase while it keeps most of the ideal framework's bonds, gains few others, and keeps roughly its shape, so it may be tilted, distorted, or rebuilt around a dopant. Coordinations are Hoppe's effective ones.", "known_errors": ["These energies have no check against measurements for such oxides.", "In four cases, finer k-meshes moved these energies by up to 1.5 meV per formula unit (6% of that difference), and HSE06's by up to 4 meV (1% of that one).", "The learned potential slightly favours polar forms. Of the first 135 cells that were searched again from another seed, two ended lower, by 1 and 4 meV per formula unit. "], "the ilmenite-type phase's energy over the perovskite one's, in meV per formula unit": {"r²SCAN+rVV10": 385.1, "PBEsol": 213.6, "LDA": 304.3, "HSE06": 222.1, "methods_agree_on_the_sign": "yes"}, "the 4H hexagonal phase's energy over the perovskite one's, in meV per formula unit": {"r²SCAN+rVV10": 567.8, "PBEsol": 431.4, "LDA": 530.7, "HSE06": 435.9, "methods_agree_on_the_sign": "yes"}, "the defect-pyrochlore phase's energy over the perovskite one's, in meV per formula unit": {"r²SCAN+rVV10": 1445.7, "PBEsol": 1250.7, "LDA": 1335.1, "HSE06": 1288.8, "methods_agree_on_the_sign": "yes"}, "each_phase_in_r²SCAN+rVV10": {"perovskite": {"space_group": "Pnma", "a_b_c_A": [4.039, 4.039, 4.034], "volume_per_formula_unit_A3": 65.81, "mean_bond_A_and_coordination": {"Sr": [2.672, 8.4], "Sn": [2.057, 6.0]}, "framework's_bonds": {"ideal": 24, "lost": 0, "new": 0}, "largest_shift_from_an_ideal_site_A": 0.4, "HSE06_gap_eV": 3.63}, "ilmenite-type": {"space_group": "R-3", "a_b_c_A": [5.601, 5.601, 16.105], "volume_per_formula_unit_A3": 72.91, "mean_bond_A_and_coordination": {"Sr": [2.495, 5.7], "Sn": [2.09, 6.0]}, "framework's_bonds": {"ideal": 12, "lost": 0, "new": 0}, "largest_shift_from_an_ideal_site_A": 0.14, "HSE06_gap_eV": 4.6}, "4H hexagonal": {"space_group": "P31c", "a_b_c_A": [5.791, 5.791, 9.922], "volume_per_formula_unit_A3": 72.05, "mean_bond_A_and_coordination": {"Sr": [2.586, 6.1], "Sn": [2.07, 6.0]}, "framework's_bonds": {"ideal": 24, "lost": 0, "new": 0}, "largest_shift_from_an_ideal_site_A": 0.82, "HSE06_gap_eV": 3.93}, "defect-pyrochlore": {"space_group": "Fd-3m", "a_b_c_A": [10.586, 10.586, 10.586], "volume_per_formula_unit_A3": 74.15, "mean_bond_A_and_coordination": {"Sr": [2.567, 6.0], "Sn": [2.072, 6.0]}, "framework's_bonds": {"ideal": 24, "lost": 0, "new": 0}, "largest_shift_from_an_ideal_site_A": 0.2, "HSE06_gap_eV": 1.23}}, "run_times": ["a search with the learned potential PET-MAD, 4 runs (10 to 20 atoms): 30 to 66 s each on 16 vCPUs (AMD EPYC, Intel Xeon).", "PBEsol permittivity and Born charges by perturbation theory in Quantum ESPRESSO (20 atoms): 1,463 s on 16 vCPUs (AMD EPYC).", "PBEsol forces on displaced atoms in Quantum ESPRESSO, 3 runs (20 atoms): 309 to 355 s each on 16 vCPUs (AMD EPYC, Intel Xeon)."]}